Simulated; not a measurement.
{"formula": "Y3TiNi8", "space_group": "R3m", "property": "Bader charges", "method": {"name": "r²SCAN, with Bader's analysis of the density", "program": "our DFT code", "known_error": "In our tests on over 100 crystals, our DFT code's and VASP's mean charges of an element differed by 0.01 e in the median, and by about 0.3 e at most, in perchlorates, where our DFT code's match a calculation with all the electrons."}, "notes": ["Sites are numbered by element in the order of the structure's list, and are given only where an element's atoms differ by 0.05 e or more.", "A Bader charge is not an oxidation state: in a salt it's usually smaller, and in an alloy it also counts how the atoms share the space.", "Our own script averages the atoms' charges, and gives any maximum of the density on a bond between two like atoms of a non-metal or metalloid to those atoms.", "Electrons between the atoms, as in an electride, count as an atom's unless the density has a maximum there."], "values": {"mean_charges_e": {"Y": 1.49, "Ti": 1.26, "Ni": -0.72}, "charges_of_unlike_sites_e": {"Ni1": -0.67, "Ni2": -0.76, "Ni3": -0.72, "Ni4": -0.71}, "mean_basin_volumes_Å3": {"Y": 14.1, "Ti": 11.7, "Ni": 14.8}}, "structure": {"cell": {"a": 4.956, "c": 24.315}, "sites": [["Y", "3a", 0, 0, 0], ["Y", "3a", 0, 0, 0.1271], ["Y", "3a", 0, 0, 0.5082], ["Ti", "3a", 0, 0, 0.6312], ["Ni", "3a", 0, 0, 0.3152], ["Ni", "3a", 0, 0, 0.8152], ["Ni", "9b", 0.1664, 0.8336, 0.9015], ["Ni", "9b", 0.1684, 0.8316, 0.396]], "relaxed_in": "r²SCAN", "starting_structure": "a guess, made by putting other elements into a known structure and scaling its cell"}, "ground_state": {"method": "r²SCAN", "program": "our DFT code", "energy_above_hull_meV_per_atom": 81, "magnetic_order": "none"}, "run_times": {"this_property": ["Our DFT code, r²SCAN single point with Bader charges (12 atoms, 500 k-points): 2.0 min on 4 vCPUs (Intel Xeon)."]}}